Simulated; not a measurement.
{"series": "Wet etching by F⁻, with no further water molecules: Si–NHSiH₃, with NH₂ or OH on the centre", "what_changes": "the number of OH groups on the centre", "about": "These values are gathered from the members' own records, and the series may have further members that aren't given here. A pair of members is compared in the methods that have both. The methods disagree on it if two put it in opposite orders, each by more than any stated margin, and it's otherwise too close to tell if one is within that margin. Signs are counted likewise. A percentage is null where the mean size is within the margin. Agreement between methods doesn't show that they're right.", "quantities": [{"quantity": "the free-energy barrier at 25 °C, in kJ/mol, as the largest rise from the separate reactants, their complex or an intermediate", "methods_and_checks": ["Each cluster is a free molecule, whose name gives the bond that breaks after a dash, or as atoms 1 and 2 of its SMILES, and one step's rate isn't a film's etch rate. The functionals' values are def2-TZVPD single points by PySCF 2.15.1, in SMD water unless another continuum is named, on B3LYP-D4's structures, which a learned potential proposed, and with B3LYP-D4's vibrations. Any CCSD(T) is Psi4 1.11's DLPNO, with MP2's correction to the basis limit and ωB97M-V's solvation. The separate reactants are the cluster alone, and the etchant with its waters, each at 1 mol/L but for water, which is pure. Every method's barrier is along the path whose top is the lowest found by ωB97M-V, though it may start from a minimum beside that path, and every method's highest free energy is on that same path, which needn't be the lowest by the other methods. These calculations missed their check against measurements. ωB97M-V's barriers are 13 kJ/mol (17%) off on average for molecules in water, and order 49 of 53 clearly different pairs rightly, but its differences are about as far off as the measured ones are large. Against films' etch rates it's 27 kJ/mol (30%) off for Si, Ge and their compounds, and 44 (54%) too low for metals' oxides. It orders only 24 of 35 clear pairs of films rightly, and wrongly makes nitride faster than silica in dilute HF, and Ge slower than Si in H₂O₂.", "The continuum alone hydrates a small ion too weakly, so with few waters the separate reactants lie too high, by tens of kJ/mol where there are none, and the levels above them are too low. The barrier can still be much higher, with so little water to carry a proton or hydrate the group that leaves."], "members": [{"member": "Si(NH₂)₂(OH)–NHSiH₃", "note": "Associative.", "ωB97M-V": 72.4, "PBE0-D3(BJ)": 72.1, "r²SCAN-D4": 65.3, "LC-ωPBE-D3(BJ)": 83.2, "CCSD(T)": 71.7, "ωB97M-V in C-PCM": 71.2}, {"member": "Si(OH)₃–NHSiH₃", "note": "Associative.", "ωB97M-V": 79.8, "PBE0-D3(BJ)": 70.7, "r²SCAN-D4": 71.0, "LC-ωPBE-D3(BJ)": 86.0, "CCSD(T)": 76.0, "ωB97M-V in C-PCM": 72.5}], "agreement": {"margin": 4.0, "all methods": {"on_each_member's_sign": {"agree": 2, "disagree": 0}, "on_each_pair's_order": {"agree": 0, "disagree": 0, "too_close_to_tell": 1}}, "PBE0-D3(BJ) against ωB97M-V": {"on_each_member's_sign": {"agree": 2, "disagree": 0}, "on_each_pair's_order": {"agree": 0, "disagree": 0, "too_close_to_tell": 1}, "mean_difference": -4.7, "mean_absolute_difference_as_percent_of_the_mean_size": 6.2, "mean_absolute_difference_in_changes_between_members_as_percent_of_their_mean_size": 118.9}, "r²SCAN-D4 against ωB97M-V": {"on_each_member's_sign": {"agree": 2, "disagree": 0}, "on_each_pair's_order": {"agree": 1, "disagree": 0}, "mean_difference": -7.95, "mean_absolute_difference_as_percent_of_the_mean_size": 10.4, "mean_absolute_difference_in_changes_between_members_as_percent_of_their_mean_size": 23.0}, "LC-ωPBE-D3(BJ) against ωB97M-V": {"on_each_member's_sign": {"agree": 2, "disagree": 0}, "on_each_pair's_order": {"agree": 0, "disagree": 0, "too_close_to_tell": 1}, "mean_difference": 8.5, "mean_absolute_difference_as_percent_of_the_mean_size": 11.2, "mean_absolute_difference_in_changes_between_members_as_percent_of_their_mean_size": 62.2}, "CCSD(T) against ωB97M-V": {"on_each_member's_sign": {"agree": 2, "disagree": 0}, "on_each_pair's_order": {"agree": 1, "disagree": 0}, "mean_difference": -2.25, "mean_absolute_difference_as_percent_of_the_mean_size": 3.0, "mean_absolute_difference_in_changes_between_members_as_percent_of_their_mean_size": 41.9}, "ωB97M-V in C-PCM against ωB97M-V": {"on_each_member's_sign": {"agree": 2, "disagree": 0}, "on_each_pair's_order": {"agree": 0, "disagree": 0, "too_close_to_tell": 1}, "mean_difference": -4.25, "mean_absolute_difference_as_percent_of_the_mean_size": 5.6, "mean_absolute_difference_in_changes_between_members_as_percent_of_their_mean_size": 82.4}}}, {"quantity": "the path's highest free energy above the separate reactants at 25 °C, in kJ/mol", "methods_and_checks": ["Each cluster is a free molecule, whose name gives the bond that breaks after a dash, or as atoms 1 and 2 of its SMILES, and one step's rate isn't a film's etch rate. The functionals' values are def2-TZVPD single points by PySCF 2.15.1, in SMD water unless another continuum is named, on B3LYP-D4's structures, which a learned potential proposed, and with B3LYP-D4's vibrations. Any CCSD(T) is Psi4 1.11's DLPNO, with MP2's correction to the basis limit and ωB97M-V's solvation. The separate reactants are the cluster alone, and the etchant with its waters, each at 1 mol/L but for water, which is pure. Every method's barrier is along the path whose top is the lowest found by ωB97M-V, though it may start from a minimum beside that path, and every method's highest free energy is on that same path, which needn't be the lowest by the other methods. These calculations missed their check against measurements. ωB97M-V's barriers are 13 kJ/mol (17%) off on average for molecules in water, and order 49 of 53 clearly different pairs rightly, but its differences are about as far off as the measured ones are large. Against films' etch rates it's 27 kJ/mol (30%) off for Si, Ge and their compounds, and 44 (54%) too low for metals' oxides. It orders only 24 of 35 clear pairs of films rightly, and wrongly makes nitride faster than silica in dilute HF, and Ge slower than Si in H₂O₂.", "The continuum alone hydrates a small ion too weakly, so with few waters the separate reactants lie too high, by tens of kJ/mol where there are none, and the levels above them are too low. The barrier can still be much higher, with so little water to carry a proton or hydrate the group that leaves."], "members": [{"member": "Si(NH₂)₂(OH)–NHSiH₃", "ωB97M-V": 44.1, "PBE0-D3(BJ)": 42.7, "r²SCAN-D4": 30.1, "LC-ωPBE-D3(BJ)": 60.5, "CCSD(T)": 38.5, "ωB97M-V in C-PCM": 45.1}, {"member": "Si(OH)₃–NHSiH₃", "ωB97M-V": 30.9, "PBE0-D3(BJ)": 27.6, "r²SCAN-D4": 15.8, "LC-ωPBE-D3(BJ)": 47.0, "CCSD(T)": 23.9, "ωB97M-V in C-PCM": 29.8}], "agreement": {"margin": 4.0, "all methods": {"on_each_member's_sign": {"agree": 2, "disagree": 0}, "on_each_pair's_order": {"agree": 1, "disagree": 0}}, "PBE0-D3(BJ) against ωB97M-V": {"on_each_member's_sign": {"agree": 2, "disagree": 0}, "on_each_pair's_order": {"agree": 1, "disagree": 0}, "mean_difference": -2.35, "mean_absolute_difference_as_percent_of_the_mean_size": 6.3, "mean_absolute_difference_in_changes_between_members_as_percent_of_their_mean_size": 14.4}, "r²SCAN-D4 against ωB97M-V": {"on_each_member's_sign": {"agree": 2, "disagree": 0}, "on_each_pair's_order": {"agree": 1, "disagree": 0}, "mean_difference": -14.5, "mean_absolute_difference_as_percent_of_the_mean_size": 38.8, "mean_absolute_difference_in_changes_between_members_as_percent_of_their_mean_size": 8.3}, "LC-ωPBE-D3(BJ) against ωB97M-V": {"on_each_member's_sign": {"agree": 2, "disagree": 0}, "on_each_pair's_order": {"agree": 1, "disagree": 0}, "mean_difference": 16.2, "mean_absolute_difference_as_percent_of_the_mean_size": 43.3, "mean_absolute_difference_in_changes_between_members_as_percent_of_their_mean_size": 2.3}, "CCSD(T) against ωB97M-V": {"on_each_member's_sign": {"agree": 2, "disagree": 0}, "on_each_pair's_order": {"agree": 1, "disagree": 0}, "mean_difference": -6.3, "mean_absolute_difference_as_percent_of_the_mean_size": 16.8, "mean_absolute_difference_in_changes_between_members_as_percent_of_their_mean_size": 10.6}, "ωB97M-V in C-PCM against ωB97M-V": {"on_each_member's_sign": {"agree": 2, "disagree": 0}, "on_each_pair's_order": {"agree": 1, "disagree": 0}, "mean_difference": -0.05, "mean_absolute_difference_as_percent_of_the_mean_size": 2.8, "mean_absolute_difference_in_changes_between_members_as_percent_of_their_mean_size": 15.9}}}]}